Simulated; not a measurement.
{"property": "nucleation of a metal on a surface: a small cluster, flat against heaped", "metal": "Co", "atoms": 2, "substrate": "Si(111), with one CH₃ on each top Si atom", "series": ["Co clusters on Si(111), with one CH₃ on each top Si atom, by the number of atoms", "Clusters of 2 atoms on Si(111), with one CH₃ on each top Si atom, by the metal", "Clusters of 2 Co atoms, by the substrate"], "slab": "The slab was cut from the bulk crystal, with 3 bilayers and an H-capped back. The lowest bilayer and its H are held. Its cell has 99 atoms. A cluster on top may be only metastable, and bindings can't be compared between metals here.", "method": "Plane-wave PAW DFT, with a dipole correction, a 2×2 k-mesh and 0.03 eV of Gaussian smearing, from which the energies are extrapolated to none. r²SCAN+rVV10 (cutoff 510 eV) chose the structures. PBEsol (510 eV) and rev-vdW-DF2 (510 eV) relaxed those again wherever they give a value, with no wider search. All are on r²SCAN+rVV10's lattice. HSE06+D3(BJ) (510 eV) gives single points on r²SCAN+rVV10's structures. In the DFT code each final energy had a search for lower electronic states with collinear spins, which doesn't try every magnetic order. There is no spin–orbit, zero-point or thermal term, and no vibrations were calculated. The free atom is in each method's lowest state, which needn't be the real atom's.", "search": "The learned potentials PET-MAD-S v1.6.0 and PET-OMat-S v1.0.0 (with D3) and a third one relaxed 406 random, grown and altered starts, some of them as deep as the lone adatom, and any that split or came within 4.3 Å of its periodic image was dropped. r²SCAN+rVV10 at 450 eV on a 1×1 k-mesh shifted off Γ began to relax 28 of their low structures, and went on with 9, of which 2 had the full settings. A potential also chose some of the relaxations' steps, but every structure here ends on DFT's own forces (at most 0.06 eV/Å, or 0.08 in the other relaxed methods). PBEsol's values for the flat cluster of 2 are from another structure, which another search had chosen, and which is 0.07 eV lower in that method. The lone adatom was relaxed from a structure that another search had found. The flat cluster was relaxed from a structure that another search had found.", "definitions": "A cluster is heaped if an atom sits on top of others, or stands over 1.2 Å above one and clearly further from the slab, so an upright one counts. Any other is called flat, and can be tilted, puckered or even three-dimensional. Either may be a saddle. One under which a bond of the slab has parted counts apart, as reacted. Reactions, alloying and defects weren't searched for. But for their difference, the energies are of the lower of flat and heaped, and a positive binding is a gain.", "known_errors": "This method missed our own marks against measurements. In r²SCAN+rVV10, dimers' binding on metals had a median error of 47% (0.09 eV; always guessing the measured median gives 34%), too strong in 6 of 14, with the right sign in 10 of 11 changes over 0.1 eV. Lone atoms' binding, nearly all on metals, had a median error of 26% (0.53 eV; always guessing the measured median gives 15%), too strong in 21 of 26, with the right sign in 48 of 62 changes over 0.1 eV. Whether the flat cluster of six is the lower gave the observed wetting in 50 of 59 pairs, and wrongly said 'wets' in 9 and 'does not wet' in 0, while guessing that metals alone are wetted gets 50. No nitride, silica or passivated face was among these. A search of twice the effort from another seed, on 25 random pairs of this sort, ended over 0.1 eV lower for 8 of 129 structures and as much higher for 1 (by at most 1.2 eV, or 11% of that one's binding against free atoms). It found 6 forms that the first hadn't, and missed 3. With a denser mesh (and a metal one layer thicker) or a wider sheet, the binding per atom of 12 clusters of four against free atoms moved by at most 0.09 eV (2%). Heaped less flat moved by at most 0.11 eV (10% of its mean size), but for one case whose new search missed the lowest heap, by 2.0 eV.", "doubts": ["Some of these results are doubtful; see the notes after them."], "note": "Its flat form's atoms differ in height by 1.5 Å, so that form isn't a level layer.", "energies_eV": {"binding per atom, against lone adatoms": {"r²SCAN+rVV10": 0.18, "PBEsol": 0.23, "rev-vdW-DF2": 0.24, "HSE06+D3(BJ)": 0.06}, "binding of the last atom, against a lone adatom": {"r²SCAN+rVV10": 0.36, "PBEsol": 0.46, "rev-vdW-DF2": 0.49, "HSE06+D3(BJ)": 0.11}, "energy per atom over the bulk metal": {"r²SCAN+rVV10": 1.44, "PBEsol": 0.95, "rev-vdW-DF2": 1.31}, "binding per atom, against free atoms": {"r²SCAN+rVV10": 3.45, "PBEsol": 4.87, "rev-vdW-DF2": 3.86, "HSE06+D3(BJ)": 2.34}}, "agreement_on_the_sign": {"binding per atom, against lone adatoms": "all 4 methods agree"}, "structures_in_r²SCAN+rVV10": {"surface_cell_ang": [[11.53, 0.0], [-5.77, 9.99]], "flat": {"shape": "a line", "raised_atoms": 0, "distances_between_neighbours_ang": [2.64], "each_atom's_nearest_in_the_slab_ang": ["Si 2.27, Si 2.27, Si 2.30, Si 2.34, Si 2.42, Si 2.42", "Si 2.40, Si 2.41, Si 2.42, Si 2.43, Si 2.65, Si 2.71"], "heights_over_the_clean_slab's_highest_atom_but_H_ang": [-4.88, -3.43], "largest_move_of_a_slab_atom_but_H_ang": 0.1, "bader_charge_e": -0.1, "atoms'_Hirshfeld_moments_muB": [0.2, 1.5], "moment_of_the_cell_muB": 2.0, "highest_filled_and_lowest_empty_level_on_the_mesh_from_the_vacuum_eV": [-3.33, -2.95], "binding_within_the_cluster_lifted_off_and_frozen_eV": 1.6, "binding_of_that_frozen_cluster_to_the_slab_eV": 5.31, "distance_to_its_periodic_image_ang": 9.8, "atoms_from_its_middle_ang": ["Co -0.95 0.56 -0.73", "Co 0.95 -0.56 0.73"], "nearest_slab_atoms_ang": ["Si 0.98 1.74 -0.84", "Si -1.01 -1.71 -0.84", "Si -2.94 1.70 -0.89", "Si 0.90 -0.51 -1.70", "Si -1.00 -1.73 1.50", "Si 2.94 -1.69 1.46", "Si 0.99 1.74 1.50", "Si -0.98 2.78 -1.69", "Si -2.89 -0.53 -1.69", "Si -0.94 0.55 2.22", "Si 0.98 -2.79 2.26", "Si 2.91 0.55 2.26", "Si 2.84 -1.63 -0.90", "Si -2.88 1.66 1.45"]}, "heaped": {"shape": "a line", "raised_atoms": 1, "distances_between_neighbours_ang": [2.18], "each_atom's_nearest_in_the_slab_ang": ["H 1.87, H 1.89, C 2.14", "H 3.54"], "heights_over_the_clean_slab's_highest_atom_but_H_ang": [1.8, 3.81], "largest_move_of_a_slab_atom_but_H_ang": 0.06, "bader_charge_e": 0.04, "atoms'_Hirshfeld_moments_muB": [1.8, 2.2], "moment_of_the_cell_muB": 4.0, "highest_filled_and_lowest_empty_level_on_the_mesh_from_the_vacuum_eV": [-3.64, -3.3], "binding_within_the_cluster_lifted_off_and_frozen_eV": 2.01, "binding_of_that_frozen_cluster_to_the_slab_eV": 0.73, "distance_to_its_periodic_image_ang": 10.9, "atoms_from_its_middle_ang": ["Co 0.43 -0.02 -1.00", "Co -0.43 0.02 1.00"], "nearest_slab_atoms_ang": ["H 0.89 -0.99 -2.53", "H 1.10 0.88 -2.53", "C 1.52 -0.11 -2.84", "H -1.36 -0.30 -2.39", "H 2.53 -0.22 -2.45", "H -0.82 -2.53 -2.37", "H -1.01 2.42 -2.38", "C -2.37 -0.11 -2.80"]}}, "states_in_HSE06+D3(BJ)": {"flat": {"moment_of_the_cell_muB": 2.0, "highest_filled_and_lowest_empty_level_on_the_mesh_from_the_vacuum_eV": [-3.53, -2.54]}, "heaped": {"moment_of_the_cell_muB": 4.0, "highest_filled_and_lowest_empty_level_on_the_mesh_from_the_vacuum_eV": [-4.27, -3.2]}, "clean slab": {"band_edges_from_the_vacuum_on_a_3x3_mesh_through_Gamma_eV": [-4.23, -2.56]}}, "lone_adatom": {"binding_against_the_free_atom_eV": {"r²SCAN+rVV10": 3.27, "PBEsol": 4.64, "rev-vdW-DF2": 3.62, "HSE06+D3(BJ)": 2.28}, "in_r²SCAN+rVV10": {"each_atom's_nearest_in_the_slab_ang": ["Si 2.32, Si 2.35, Si 2.40, Si 2.50, Si 2.56, Si 2.64"], "heights_over_the_clean_slab's_highest_atom_but_H_ang": [-4.41], "largest_move_of_a_slab_atom_but_H_ang": 0.08, "bader_charge_e": 0.06, "atoms'_Hirshfeld_moments_muB": [1.0], "moment_of_the_cell_muB": 1.0, "highest_filled_and_lowest_empty_level_on_the_mesh_from_the_vacuum_eV": [-3.24, -2.94]}}, "free_atom's_unpaired_electrons": {"r²SCAN+rVV10": 3.0, "PBEsol": 3.0, "rev-vdW-DF2": 3.0, "HSE06+D3(BJ)": 3.0}, "bulk_metal_cohesive_energy_eV": {"r²SCAN+rVV10": 4.89, "PBEsol": 5.82, "rev-vdW-DF2": 5.17}, "fcc_Co_over_the_hcp_that_is_the_reference_eV": {"r²SCAN+rVV10": -0.04, "PBEsol": 0.02, "rev-vdW-DF2": 0.02}, "clean_slab_in_r²SCAN+rVV10": {"band_edges_from_the_vacuum_on_a_3x3_mesh_through_Gamma_eV": [-3.96, -2.72]}, "notes_on_the_results": {"doubts": ["The lone adatom lies 4.4 Å below the slab's highest atom but H, and so in the surface or a hollow of it.", "An atom of the flat cluster lies 4.9 Å below the slab's highest atom but H, and so in the surface or a hollow of it.", "The cluster that the energies use lies wholly beneath the slab's top layer, so they say nothing of how the metal binds to this surface or wets it.", "The flat cluster lies down in the surface or beneath it, and the heaped one higher, so heaped less flat compares two places, and isn't a preference of shape.", "With 2 Co, a heaped structure that was about 2.8 eV lower on the rough settings didn't keep that form as it was relaxed further. So the heaped one that is left lies high, and the energies that would rest on it are left out."]}, "run_times": ["relaxations with a learned potential, and not DFT, 5 runs (100 to 101 atoms): 1 to 11 s each on one shared H100.", "search for a cluster's structures on the learned potential PET-MAD-S v1.6.0, 2 runs (100 to 101 atoms): 640 to 801 s each on 8 vCPUs (AMD EPYC).", "search for a cluster's structures on the learned potential PET-OMat-S v1.0.0, 2 runs (100 to 101 atoms): 294 to 1,224 s each on 8 vCPUs (AMD EPYC, Intel Xeon).", "r²SCAN+rVV10 points of a first look at a cluster (first steps chosen on PET-MAD-S v1.6.0, corrected to them), in the DFT code, 6 runs (100 to 101 atoms): 77 to 230 s each on 8 vCPUs (AMD EPYC, Intel Xeon).", "r²SCAN+rVV10 points of a first look at a cluster (first steps chosen on PET-OMat-S v1.0.0, corrected to them), in the DFT code, 8 runs (100 to 101 atoms): 90 to 250 s each on 8 vCPUs (AMD EPYC).", "r²SCAN+rVV10 points of a first look at a cluster, in the DFT code, 8 runs (100 to 101 atoms): 276 to 931 s each on 8 vCPUs (AMD EPYC).", "r²SCAN+rVV10 points that relax a cluster (first steps chosen on PET-MAD-S v1.6.0, corrected to them), in the DFT code, 3 runs (100 to 101 atoms): 56 to 742 s each on 8 vCPUs (AMD EPYC, Intel Xeon).", "r²SCAN+rVV10 points that relax a cluster (first steps chosen on PET-OMat-S v1.0.0, corrected to them), in the DFT code, 4 runs (100 to 101 atoms): 71 to 598 s each on 8 vCPUs (AMD EPYC, Intel Xeon).", "r²SCAN+rVV10 points that relax a cluster, with the search for lower states (first steps chosen on PET-MAD-S v1.6.0, corrected to them), in the DFT code, 2 runs (100 to 101 atoms): 361 to 587 s each on 16 vCPUs (AMD EPYC).", "r²SCAN+rVV10 points that relax a cluster, with the search for lower states (first steps chosen on PET-OMat-S v1.0.0, corrected to them), in the DFT code, 2 runs (100 to 101 atoms): 419 to 1,462 s each on 16 vCPUs (AMD EPYC).", "search for a cluster's structures at the lone adatom's depth, on the learned potential PET-MAD-S v1.6.0, 3 runs (101 atoms): 110 to 113 s each on 16 vCPUs (AMD EPYC, Intel Xeon).", "search for a cluster's structures at the lone adatom's depth, on the learned potential PET-OMat-S v1.0.0, 3 runs (101 atoms): 130 to 146 s each on 16 vCPUs (AMD EPYC).", "r²SCAN+rVV10 points of a first look at a cluster (first steps chosen on PET-MAD-S v1.6.0, corrected to them), in the DFT code, 5 runs (101 atoms): 25 to 39 s each on one H100.", "r²SCAN+rVV10 points of a first look at a cluster (first steps chosen on PET-OMat-S v1.0.0, corrected to them), in the DFT code, 4 runs (101 atoms): 17 to 32 s each on one H100.", "r²SCAN+rVV10 points that relax a cluster (first steps chosen on PET-OMat-S v1.0.0, corrected to them), in the DFT code, 3 runs (101 atoms): 27 to 33 s each on one H100.", "PBEsol points that relax a cluster, with the search for lower states (first steps chosen on PET-MAD-S v1.6.0, corrected to them), in the DFT code, 2 runs (100 to 101 atoms): 150 to 393 s each on 16 vCPUs (AMD EPYC).", "rev-vdW-DF2 points that relax a cluster, with the search for lower states (first steps chosen on PET-MAD-S v1.6.0, corrected to them), in the DFT code, 2 runs (100 to 101 atoms): 195 to 296 s each on 16 vCPUs (AMD EPYC).", "HSE06+D3(BJ) single point of a cluster on its slab, with the search for lower states, in the DFT code, 3 runs (100 to 101 atoms): 52 to 94 s each on one H200.", "r²SCAN+rVV10 single points of a cluster lifted off its slab, with the search for lower states, in the DFT code, 2 runs (2 atoms): 309 to 383 s each on 8 vCPUs (AMD EPYC).", "PBEsol points that relax a cluster, with the search for lower states (first steps chosen on PET-OMat-S v1.0.0, corrected to them), in the DFT code (101 atoms): 847 s on 16 vCPUs (Intel Xeon).", "rev-vdW-DF2 points that relax a cluster, with the search for lower states (first steps chosen on PET-OMat-S v1.0.0, corrected to them), in the DFT code (101 atoms): 700 s on 16 vCPUs (AMD EPYC).", "r²SCAN+rVV10 points that relax a cluster, with the search for lower states, in the DFT code, 3 runs (100 to 101 atoms): 19 to 32 s each on one H100.", "PBEsol points that relax a cluster, with the search for lower states, in the DFT code, 2 runs (100 to 101 atoms): 26 to 48 s each on one H100.", "rev-vdW-DF2 points that relax a cluster, with the search for lower states, in the DFT code, 2 runs (100 to 101 atoms): 35 to 50 s each on one H100.", "HSE06+D3(BJ) single point of a cluster on its slab, with the search for lower states, in the DFT code, 2 runs (100 to 101 atoms): 49 to 101 s each on one H100.", "r²SCAN+rVV10 single points of a cluster lifted off its slab, with the search for lower states, in the DFT code (2 atoms): 22 s on one H100.", "r²SCAN+rVV10 relaxation of a clean slab (99 atoms): 93 s on 16 vCPUs (AMD EPYC).", "test of whether clusters break a slab's bonds, on the learned potential PET-MAD-S v1.6.0 (103 atoms): 365 s on 4 vCPUs (AMD EPYC).", "test of whether clusters break a slab's bonds, on the learned potential PET-OMat-S v1.0.0 (103 atoms): 201 s on 4 vCPUs (AMD EPYC).", "drawing of a cluster's random starts, 14 runs (100 to 105 atoms): 1 to 2 s each on 4 vCPUs (AMD EPYC).", "PBEsol relaxation of a clean slab, 2 runs (99 atoms): 16 to 75 s each on 16 vCPUs (AMD EPYC).", "rev-vdW-DF2 relaxation of a clean slab, 2 runs (99 atoms): 27 to 80 s each on 16 vCPUs (AMD EPYC).", "r²SCAN+rVV10 single point of a clean slab, with the search for lower states, in the DFT code (99 atoms): 90 s on 16 vCPUs (AMD EPYC).", "r²SCAN+rVV10 states of a free atom in the DFT code (1 atoms): 152 s on 8 vCPUs (AMD EPYC).", "r²SCAN+rVV10 relaxation of a bulk metal in the DFT code, 2 runs (1 to 2 atoms): 13 to 14 s each on 8 vCPUs (AMD EPYC).", "r²SCAN+rVV10 single point of a clean slab, for its band edges, in the DFT code (99 atoms): 9 s on one H200.", "PBEsol single point of a clean slab, with the search for lower states, in the DFT code (99 atoms): 69 s on 16 vCPUs (AMD EPYC).", "PBEsol states of a free atom in the DFT code (1 atoms): 52 s on 8 vCPUs (AMD EPYC).", "PBEsol relaxation of a bulk metal in the DFT code, 2 runs (1 to 2 atoms): 7 to 13 s each on 8 vCPUs (AMD EPYC).", "rev-vdW-DF2 single point of a clean slab, with the search for lower states, in the DFT code (99 atoms): 63 s on 16 vCPUs (AMD EPYC).", "rev-vdW-DF2 states of a free atom in the DFT code (1 atoms): 67 s on 8 vCPUs (AMD EPYC).", "rev-vdW-DF2 relaxation of a bulk metal in the DFT code, 2 runs (1 to 2 atoms): 10 to 15 s each on 8 vCPUs (AMD EPYC).", "HSE06+D3(BJ) single point of a clean slab, with the search for lower states, in the DFT code (99 atoms): 29 s on one H100.", "HSE06+D3(BJ) states of a free atom in the DFT code (1 atoms): 136 s on 8 vCPUs (AMD EPYC).", "HSE06+D3(BJ) single point of a clean slab, for its band edges, in the DFT code (99 atoms): 12 s on one H200."]}